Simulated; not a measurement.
{"material": "R-3m AgInO₂(01-12) on P4₂/mnm PbO₂(100)", "family": "junctions of semiconductors and insulators", "design": {"substrate": "PbO2", "film": "AgInO2", "fit": 1}, "method": "Our DFT code. r²SCAN+rVV10 with PAW at 480 eV and a dipole correction, on two stoichiometric slabs that meet at one interface, in vacuum. A metal's slab is about 12 Å thick, and another's about 18 to 22 Å, or less in the densest crystals. The learned potential PET-MAD, with D3, thins the strained film, relaxes each slab's far face, and searches the placings of a few stored endings. It moves a magnetic metal, and some other magnets, only as a whole, and those thin as a usual metal does. For up to three pairs of endings, DFT then relaxes up to 6 Å on each side of the interface, with the rest of the film rigid, and the same atoms of each slab alone. The values are those of the pair with the highest work of separation less the cost of its two cuts, which is the potential's less what the bare slabs gain in DFT. Band edges are the unstrained bulk crystals' in HSE06, plus spin–orbit shifts from r²SCAN in VASP where an element is as heavy as Cu (in a magnet, only with Se, Br, Te or I). They are lined up by the atoms' potentials in each slab's middle, and followed to the interface along any field there. Where a metal's carriers enter r²SCAN's own bands, they are read just behind the relaxed atoms. The crystals were relaxed once beforehand in VASP's r²SCAN+rVV10, and PET-MAD ranked their faces.", "check_against_measurements": {"summary": "The valence offsets were compared with published measurements on 103 pairs, whatever face was measured, and the conduction offsets on 40, many of them derived from measured gaps. They were 0.91 and 0.93 eV off (root mean square). Half of the valence offsets were within 0.38 eV, but 19 missed by over 1 eV, and the worst by 3.9 eV. Sorted afterwards, those with a face that is said to be made neutral by a partly filled plane, or with a warning of a field, did no better than predicting no change, and those with a gap of over 6 eV were about 1.2 eV off. The work and the dipole are unchecked. About a fifth of the library was added after this comparison: most of its magnets, ordered alloys and semimetals, every crystal of over 24 atoms, and those with Pr, Nd or a noble gas.", "properties": {"valence offset": {"bar": "missed, with a mean error in a change of 0.92 eV, against a bar of 0.35 and 1.76 for predicting no change", "least_change_taken_as_resolved": "0.95 eV"}, "conduction offset": {"bar": "missed, with a mean error in a change of 0.70 eV, against a bar of 0.35 and 1.42 for predicting no change", "least_change_taken_as_resolved": "0.95 eV"}}}, "known_limit": "Our DFT code often warns that a k-mesh, which is shifted off Γ, lacks the crystal's symmetry. For 107 bulk crystals with that warning, the HSE06 gaps were within 0.1 eV of VASP's. Its effect on the slabs is untested.", "no_result": "PbO₂ has no gap in HSE06 with spin–orbit coupling.", "run_times": ["r²SCAN+rVV10 potentials and edges of a bulk crystal in our DFT code, 2 runs (4 to 6 atoms): 7 to 19 s each on 16 vCPUs (Intel Xeon).", "HSE06 band edges of a bulk crystal in our DFT code, 2 runs (4 to 6 atoms): 6 to 9 s each on 16 vCPUs (AMD EPYC).", "structure search with the learned potential PET-MAD and D3 (216 atoms): 435 s on 16 vCPUs (AMD EPYC)."]}